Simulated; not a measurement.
{"formula": "Mg3Ni2In", "space_group": "Fd-3m", "property": "plasma frequency and Fermi velocity", "method": {"name": "r²SCAN", "program": "The DFT code and BoltzTraP2 26.3.1", "known_error": "In our tests on 28 metals, its plasma frequencies missed the measured ones by 13% in the median and were mostly too high, most of all in the magnets Fe and FeSn, at 1.7 and 2.6 times the measured."}, "notes": ["BoltzTraP2 interpolated the bands from 897 irreducible k-points. The sums over the Fermi surface are at 300 K, without spin–orbit coupling. The plasma frequency is Drude's, unscreened. All electrons are taken to have one mean free path λ, which isn't calculated. Correlations that make electrons heavier are left out."], "structure": {"origin_choice": 2, "cell": {"a": 11.78}, "sites": [["Mg", "48f", 0.4333, 0.125, 0.125], ["Ni", "32e", 0.2106, 0.2106, 0.2106], ["In", "16c", 0, 0, 0]], "relaxed_in": "r²SCAN", "starting_structure": "a guess, made by putting other elements into another crystal's structure, and relaxing or resizing it with learned potentials"}, "values": {"plasma_frequency_eV": 4.07, "rms_fermi_velocity_1e5_m_per_s": 5.22, "resistivity_times_mean_free_path_1e-16_ohm_m2": 16.5}, "ground_state": {"method": "r²SCAN", "program": "dft", "energy_above_hull_meV_per_atom": 3, "magnetic_order": "none"}, "notes_on_the_results": {"notes": ["On their own k-mesh, these sums have 0.40 states per eV and atom at the Fermi level."]}, "run_times": {"this_property": ["r²SCAN single point with band energies, 12 runs (24 atoms, 5×5×5 k-mesh): from 13 s (bands at 29 k-points) to 85 s (bands at 320 k-points) on 16 vCPUs (Intel Xeon), summing to 11 min.", "BoltzTraP2, band interpolation and Boltzmann transport, 6 runs (24 atoms, 10 bands): from 5 s (16 irreducible k-points) to 14 s (897 irreducible k-points) on 4 vCPUs (AMD EPYC), summing to 43 s.", "Together these used 3.1 vCPU-hours."]}}